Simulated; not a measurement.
{"property": "local vibrational modes of a defect", "host": "wurtzite ZnO", "formula": "ZnO", "defect": "Si on a site of Zn paired with Sn on a site of Zn", "symbol": "Si_Zn–Sn_Zn", "charge": "+2", "space_group_of_the_host": "P6_3mc", "series": ["Local modes of Si on a site of Zn paired with another defect, in wurtzite ZnO", "Local modes of Si_Zn–Sn_Zn in wurtzite ZnO, by charge", "Local modes of Si_Zn–Sn_Zn(+2) across hosts"], "method": "Every value is calculated by DFT, and not measured, in the plane-wave PAW program VASP 6.6.1, and is in the meta-GGA r²SCAN unless it's under another method's name. The cell has 72 sites, on the lattice of r²SCAN in our DFT code, with one mean-value k-point, a cutoff of 500 eV and the PAW files O_GW_new, Si, Sn_d and Zn_GW. Its charge has a uniform background, and its forces no correction for that. Each run began with a rough one in PBEsol, from neutral atoms, whose mismatch in charge can set off a BRMIX warning there. The form and spin that it starts from were the lowest at this charge in HSE06, in a search of many sites, shapes and spins in our DFT code, on an earlier build, in which this charge is stable for some Fermi levels. That leaves out states whose carrier spreads into the host's bands. Such a search misses a lower form in about 4% of cases. r²SCAN relaxed that start, and moved the light atom (Si#1) by ±0.02 Å along three axes. The other force constants began as the perfect supercell's in r²SCAN, with guessed springs for new bonds. Those that a local mode needs were then calculated, by further moves along it, until at least 95% of it lay along calculated moves. That analysis is by our own code. To compare methods, the screened hybrid HSE06 and the GGAs PBEsol and RPBE were each set to relax the defect in that cell, and to move it there along the highest of those modes, up to three (only the highest of a degenerate set), allowing for a small change in their shape. All keep that one lattice. Each method's own would change its values. There is no dispersion term, spin–orbit coupling, temperature or zero-point expansion of the lattice.", "lab_check": "For modes of heavier atoms, r²SCAN passed a check against 45 measured lines in semiconductors, with none in an oxide. It found no mode for one. Its harmonic values of the rest were 2.0% off on average and 9% at worst, and its changes between defects in one host were 8% off, with the right sign in 269 of the 270 that were over 3%. HSE06 was about 2% off, and PBEsol and RPBE 3 to 4% too low. Over both H and heavier atoms, 45 isotope shifts were 4.6% off. Most of the measured lines were read in abstracts, reviews and tables, and no mode in a gap of the host's bands was among them.", "known_error": "In 95 defects in oxides, nitrides and other crystals with wide gaps, a cell of about twice this size changed local modes by 0.5% on average and 2.6% at most, but for one that relaxed otherwise. A 2×2×2 k-mesh changed those of about 120 defects by 0.2% on average and 3% at most. Harder PAW files at 950 eV changed 115 defects' modes by 0.5% on average and 7% at most. Moving every atom changed three defects' by at most 0.2%. A mode near a band's edge can count as local in one cell and not in another, and one can be missed if it's weakly localised, above all in a gap, or if it lies mostly on a displaced neighbour. Under 1,000 cm⁻¹ HSE06's values, which come from its forces, are now and then rough. ", "definitions": "A local mode here lies outside the perfect crystal's phonon bands (over 1% above their top, or in a gap and 2.5% clear of them), and has at least 30% of its kinetic energy on the light atoms and their neighbours. The defect's other atoms may have modes of their own, which are given apart, and only where they were calculated and lie over 2% above the bands. The point group is that of the atoms within about 3 Å of the defect, to 0.05 Å. Modes that it makes degenerate are given as one, at their mean, since the cell's shape and its k-points can split them, and can lower the point group too. Wavenumbers are harmonic unless they're called anharmonic, and are for each element's commonest isotope. Whether a mode shows in infrared absorption or Raman scattering isn't calculated. A light atom's force constants and own wavenumbers are with every other atom held, along its three principal axes, and aren't lines of a spectrum. Its quartiles are those of the wavenumbers among which its kinetic energy along that axis is shared once all atoms move. Inside the host's bands these are rough, since they rest mostly on the perfect crystal's force constants, and are no sharp lines. A small v is a vacancy.", "structure_in_r²SCAN": {"shape": "One Sn lies on a 4-fold site of Zn, with 4 O at 2.09 to 2.54 Å. One Si lies on a 4-fold site of Zn, with 4 O at 1.63 to 1.67 Å. Those two atoms are 3.45 Å apart.", "point_group": "Cs", "atoms_Å": {"Si#1": "0.000 0.000 0.000", "O#2": "0.290 0.167 1.591", "O#3": "1.305 -0.866 -0.555", "O#4": "-0.096 1.565 -0.556", "O#5": "-1.407 -0.818 -0.364", "Sn#6": "-1.586 -0.919 2.919", "Zn#7": "1.550 -0.980 2.736"}, "largest_force_left_eV/Å": 0.007}, "electrons_in_r²SCAN": {"net_spin_μB": 0, "least_gap_within_one_spin_at_the_k_point_eV": 1.59, "energies_of_other_net_spins_above_it_unrelaxed_eV": {"2 μB": 1.63}}, "top_of_the_host's_phonon_bands_in_r²SCAN": "584 cm⁻¹, from the force constants of a perfect cell of 140 sites. Those lack the long-range field of the longest longitudinal optical waves, which may lie higher, or in a gap. Without that field a gap among the optical bands can also close, and a mode in it then isn't listed.", "local_modes": [{"r²SCAN_wavenumber_cm⁻¹": 903, "degeneracy": 1, "lies": "55% above the host's phonon bands", "motion": "It mainly stretches O#2–Si#1.", "shares_of_its_kinetic_energy": {"O#2": 0.61, "Si#1": 0.37}, "moves_for_a_longest_of_1": {"Si#1": "-0.18 -0.11 -0.55", "O#2": "0.21 0.12 0.97", "O#3": "0.05 -0.03 -0.02", "O#4": "0.00 0.06 -0.02", "O#5": "0.12 0.07 0.04"}, "changes_of_bonds_with_those_moves": {"Si#1–O#2": 1.58, "Si#1–O#5": -0.47}, "direction_of_Si#1's_move": "21° from the c axis", "isotopes_in_r²SCAN": [{"change": "³⁰Si in place of ²⁸Si at Si#1", "wavenumber_cm⁻¹": 892, "shift_cm⁻¹": -10.9}, {"change": "¹⁸O in place of ¹⁶O at O#2", "wavenumber_cm⁻¹": 873, "shift_cm⁻¹": -29.6}], "by_method_cm⁻¹": {"r²SCAN": 903, "HSE06": 924, "PBEsol": 847, "RPBE": 880}, "methods'_range_as_%_of_their_mean": 8.6}, {"r²SCAN_wavenumber_cm⁻¹": 849, "degeneracy": 1, "lies": "46% above the host's phonon bands", "shares_of_its_kinetic_energy": {"Si#1": 0.44, "O#3": 0.3, "O#4": 0.23}, "moves_for_a_longest_of_1": {"Si#1": "-0.50 0.77 0.02", "O#3": "0.75 -0.53 -0.39", "O#4": "0.09 -0.80 0.34", "O#5": "0.05 -0.03 0.00"}, "changes_of_bonds_with_those_moves": {"Si#1–O#3": 1.8, "Si#1–O#4": -1.61}, "direction_of_Si#1's_move": "88° from the c axis", "isotopes_in_r²SCAN": [{"change": "³⁰Si in place of ²⁸Si at Si#1", "wavenumber_cm⁻¹": 837, "shift_cm⁻¹": -12.5}], "by_method_cm⁻¹": {"r²SCAN": 849, "HSE06": 865, "PBEsol": 825, "RPBE": 845}, "methods'_range_as_%_of_their_mean": 4.7}, {"r²SCAN_wavenumber_cm⁻¹": 816, "degeneracy": 1, "lies": "40% above the host's phonon bands", "shares_of_its_kinetic_energy": {"Si#1": 0.43, "O#5": 0.23, "O#4": 0.18, "O#3": 0.13}, "moves_for_a_longest_of_1": {"Si#1": "0.77 0.52 -0.37", "O#2": "0.04 0.02 0.22", "O#3": "-0.57 0.33 0.32", "O#4": "0.01 -0.77 0.37", "O#5": "-0.82 -0.48 -0.16"}, "changes_of_bonds_with_those_moves": {"Si#1–O#2": 0.4, "Si#1–O#3": -1.18, "Si#1–O#4": -1.41, "Si#1–O#5": 1.78}, "direction_of_Si#1's_move": "68° from the c axis", "isotopes_in_r²SCAN": [{"change": "³⁰Si in place of ²⁸Si at Si#1", "wavenumber_cm⁻¹": 805, "shift_cm⁻¹": -11.6}], "by_method_cm⁻¹": {"r²SCAN": 816, "HSE06": 829, "PBEsol": 794, "RPBE": 815}, "methods'_range_as_%_of_their_mean": 4.3}, {"r²SCAN_wavenumber_cm⁻¹": 777, "degeneracy": 1, "lies": "33% above the host's phonon bands", "motion": "It's mostly a motion of other atoms, with under a tenth of its kinetic energy on Si#1.", "shares_of_its_kinetic_energy": {"O#5": 0.39, "O#4": 0.24, "O#3": 0.21, "Si#1": 0.08, "O#2": 0.07}, "moves_for_a_longest_of_1": {"Si#1": "0.18 0.08 0.28", "O#2": "0.01 0.01 0.41", "O#3": "0.55 -0.37 -0.33", "O#4": "-0.06 0.69 -0.35", "O#5": "-0.85 -0.49 -0.21"}, "changes_of_bonds_with_those_moves": {"Si#1–O#3": 0.73, "Si#1–O#4": 0.8, "Si#1–O#5": 1.25}, "isotopes_in_r²SCAN": [{"change": "³⁰Si in place of ²⁸Si at Si#1", "wavenumber_cm⁻¹": 775, "shift_cm⁻¹": -2.3}]}, {"r²SCAN_wavenumber_cm⁻¹": 299, "degeneracy": 1, "lies": "in the gap between the host's phonon bands, from 269 to 379 cm⁻¹", "motion": "It's mostly a motion of other atoms, with under a tenth of its kinetic energy on Si#1.", "shares_of_its_kinetic_energy": {"O#3": 0.34, "O#4": 0.29, "O#5": 0.27}, "moves_for_a_longest_of_1": {"Si#1": "0.02 -0.07 -0.02", "O#2": "0.12 -0.15 -0.03", "O#3": "-0.50 -0.87 0.00", "O#4": "0.93 0.00 -0.02", "O#5": "-0.47 0.75 -0.02"}}, {"r²SCAN_wavenumber_cm⁻¹": 282, "degeneracy": 1, "lies": "in the gap between the host's phonon bands, from 269 to 379 cm⁻¹", "motion": "It's mostly a motion of other atoms, with under a tenth of its kinetic energy on Si#1.", "shares_of_its_kinetic_energy": {"O#2": 0.13, "O#4": 0.13, "Si#1": 0.09, "O#3": 0.09, "O#5": 0.08, "Zn#7": 0.06, "Sn#6": 0.02}, "moves_for_a_longest_of_1": {"Si#1": "-0.33 -0.17 -0.51", "O#2": "0.55 0.37 -0.75", "O#3": "-0.44 -0.33 -0.58", "O#4": "-0.73 -0.22 -0.62", "O#5": "-0.36 -0.27 -0.63", "Sn#6": "-0.09 -0.06 0.10", "Zn#7": "0.12 -0.23 0.23"}, "isotopes_in_r²SCAN": [{"change": "³⁰Si in place of ²⁸Si at Si#1", "wavenumber_cm⁻¹": 281, "shift_cm⁻¹": -0.9}]}], "light_atoms_in_r²SCAN": [{"atom": "Si#1", "neighbours_Å": {"O#2": 1.625, "O#3": 1.661, "O#4": 1.663, "O#5": 1.668}, "principal_axes": [{"axis": "0.40 0.25 0.88", "force_constant_eV/Å²": 42.7, "own_wavenumber_cm⁻¹": 644, "quartiles_cm⁻¹": [280, 520, 900]}, {"axis": "-0.53 0.84 0.00", "force_constant_eV/Å²": 40.6, "own_wavenumber_cm⁻¹": 628, "quartiles_cm⁻¹": [260, 540, 850]}, {"axis": "0.74 0.47 -0.48", "force_constant_eV/Å²": 36.8, "own_wavenumber_cm⁻¹": 598, "quartiles_cm⁻¹": [260, 470, 820]}]}], "bonds_by_method_Å": {"mean from Si#1 to O#2, O#3, O#4 and O#5": {"r²SCAN": 1.654, "HSE06": 1.65, "PBEsol": 1.668, "RPBE": 1.66}}, "host_crystal": {"primitive_cell_Å": ["3.2354 0.0000 0.0000", "-1.6177 2.8020 0.0000", "0.0000 0.0000 5.2115"], "supercell_matrices": {"72 sites": [[-1, -3, -1], [1, 3, -1], [3, 0, -1]]}}, "run_times": ["r²SCAN relaxation, force constants and local modes, in VASP, in the small cell (72 atoms): 13,306 s on 16 vCPUs (Intel Xeon).", "HSE06 relaxation and displacements, in VASP, in the small cell (72 atoms): 3,748 s on 32 vCPUs (Intel Xeon).", "PBEsol relaxation and displacements, in VASP, in the small cell (72 atoms): 1,815 s on 16 vCPUs (AMD EPYC).", "RPBE relaxation and displacements, in VASP, in the small cell (72 atoms): 1,078 s on 16 vCPUs (AMD EPYC).", "r²SCAN single point at another spin, in VASP, in the small cell (72 atoms): 260 s on 16 vCPUs (AMD EPYC)."]}